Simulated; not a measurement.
{"series": "Adsorption of the compounds MF4 on fluorinated monoclinic HfO₂(-111), with 18.3 F per nm²", "what_changes": "the central atom M", "about": "These values are gathered from the members' own records, and the series may have further members that aren't given here. A pair of members is compared in the methods that have both. The methods disagree on it if two put it in opposite orders, each by more than any stated margin, and it's otherwise too close to tell if one is within that margin. Signs are counted likewise. A percentage is null where the mean size is within the margin. Agreement between methods doesn't show that they're right.", "quantities": [{"quantity": "adsorption energy, in eV", "methods_and_checks": ["Plane-wave PAW DFT, with one adsorbate in a periodic slab's cell. A learned potential proposed the poses, r²SCAN+rVV10 relaxed the best, and the other functionals took its lowest structure, which they relaxed again on metals and left as it was elsewhere, so another form may be lower in them. Each value is for the lowest structure found in which the adsorbate stays whole, counted from the clean slab and the free adsorbate, and is negative for binding. A member that reacted in every start, or in effect in its lowest structure, is missing. Reactions weren't searched for and no barrier was calculated, so a member with no remark on a lower product may be only metastable too. Members can also differ in their cell, as each one's coverage shows, and unlike surfaces in their slab's thickness and in how fully they're ended."], "members": [{"member": "CF4", "note": "0.8 per nm²; no bond to the surface; counted from a metastable form of the clean slab; its class is unchecked against measurements", "r²SCAN+rVV10": -0.31, "rev-vdW-DF2": -0.18, "RPBE-D3": -0.08, "HSE06-D3": -0.2, "ωB97M-V": -0.3}, {"member": "SiF4", "note": "0.8 per nm²; F bonded to the surface's Hf at 2.64 Å; counted from a metastable form of the clean slab; its class is unchecked against measurements", "r²SCAN+rVV10": -0.47, "rev-vdW-DF2": -0.25, "RPBE-D3": -0.12, "HSE06-D3": -0.41, "ωB97M-V": -0.46}, {"member": "SF4", "note": "0.8 per nm²; F bonded to the surface's Hf at 2.08 Å, with 1 S–F bond much stretched, with 1 Hf–F bond of the slab opened; counted from a metastable form of the clean slab; the search also met a lower product of a reaction, at -1.06 eV in r²SCAN+rVV10; its class is unchecked against measurements; its own record has a doubt", "r²SCAN+rVV10": -1.01, "rev-vdW-DF2": -0.73, "RPBE-D3": -0.39, "HSE06-D3": -0.88, "ωB97M-V": -1.01}, {"member": "TiF4", "note": "0.8 per nm²; F bonded to the surface's Hf at 2.17 Å, with 1 Hf–F bond of the slab opened; counted from a metastable form of the clean slab; its class is unchecked against measurements", "r²SCAN+rVV10": -1.03, "rev-vdW-DF2": -0.64, "RPBE-D3": -0.39, "HSE06-D3": -1.01, "ωB97M-V": -0.99}], "agreement": {"margin": 0.05, "all methods": {"on_each_member's_sign": {"agree": 4, "disagree": 0}, "on_each_pair's_order": {"agree": 4, "disagree": 1, "too_close_to_tell": 1}}, "rev-vdW-DF2 against r²SCAN+rVV10": {"on_each_member's_sign": {"agree": 4, "disagree": 0}, "on_each_pair's_order": {"agree": 5, "disagree": 0, "too_close_to_tell": 1}, "mean_difference": 0.255, "mean_absolute_difference_as_percent_of_the_mean_size": 36.2, "mean_absolute_difference_in_changes_between_members_as_percent_of_their_mean_size": 31.1}, "RPBE-D3 against r²SCAN+rVV10": {"on_each_member's_sign": {"agree": 4, "disagree": 0}, "on_each_pair's_order": {"agree": 4, "disagree": 0, "too_close_to_tell": 2}, "mean_difference": 0.46, "mean_absolute_difference_as_percent_of_the_mean_size": 65.2, "mean_absolute_difference_in_changes_between_members_as_percent_of_their_mean_size": 55.6}, "HSE06-D3 against r²SCAN+rVV10": {"on_each_member's_sign": {"agree": 4, "disagree": 0}, "on_each_pair's_order": {"agree": 5, "disagree": 0, "too_close_to_tell": 1}, "mean_difference": 0.08, "mean_absolute_difference_as_percent_of_the_mean_size": 11.3, "mean_absolute_difference_in_changes_between_members_as_percent_of_their_mean_size": 14.1}, "ωB97M-V against r²SCAN+rVV10": {"on_each_member's_sign": {"agree": 4, "disagree": 0}, "on_each_pair's_order": {"agree": 5, "disagree": 0, "too_close_to_tell": 1}, "mean_difference": 0.015, "mean_absolute_difference_as_percent_of_the_mean_size": 2.1, "mean_absolute_difference_in_changes_between_members_as_percent_of_their_mean_size": 4.4}}}]}